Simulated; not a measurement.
{"series": "Ordered monolayers: R–OH → RO* + ½ H₂; bare Co(0001); 4.76 molecules per nm²", "what_changes": "the tail", "about": "These values are gathered from the members' own records, and the series may have further members that aren't given here. A pair of members is compared in the methods that have both. The methods disagree on it if two put it in opposite orders, each by more than any stated margin, and it's otherwise too close to tell if one is within that margin. Signs are counted likewise. A percentage is null where the mean size is within the margin. Agreement between methods doesn't show that they're right.", "quantities": [{"quantity": "the energy of the equation, per molecule, in eV", "methods_and_checks": ["Plane-wave PAW DFT in VASP 6.6.1, at 0 K with no vibrations. rev-vdW-DF2 relaxed the structures, and r²SCAN+rVV10, optB88-vdW and BEEF-vdW are single points on those. These calculations missed our marks against measured monolayers, as their changes of work function are off by 69 to 87%, mostly too negative, and their energies are unchecked. A second, harder search of 55 random layers found a packing over 0.1 eV lower for 3 of them, by up to 0.3 eV (16%). It moved their changes of work function, which depend strongly on the packing, by about 0.14 eV (12%) on average, and by up to 1.6 eV."], "members": [{"member": "R = butyl", "rev-vdW-DF2": -1.0, "r²SCAN+rVV10": -1.08, "optB88-vdW": -1.17, "BEEF-vdW": -0.57}, {"member": "R = phenyl", "note": "This layer is overcrowded: in rev-vdW-DF2 that of 3.81 per nm², at -1.34 eV a molecule, is lower even per area.", "rev-vdW-DF2": -1.06, "r²SCAN+rVV10": -1.2, "optB88-vdW": -1.25, "BEEF-vdW": -0.64}, {"member": "R = octyl", "rev-vdW-DF2": -1.35, "r²SCAN+rVV10": -1.42, "optB88-vdW": -1.66, "BEEF-vdW": -0.85}, {"member": "R = dodecyl", "rev-vdW-DF2": -1.73, "r²SCAN+rVV10": -1.95, "optB88-vdW": -2.18, "BEEF-vdW": -1.14}, {"member": "R = octadecyl", "rev-vdW-DF2": -2.25, "r²SCAN+rVV10": -2.46, "optB88-vdW": -2.91, "BEEF-vdW": -1.54}], "agreement": {"margin": 0.1, "all methods": {"on_each_member's_sign": {"agree": 5, "disagree": 0}, "on_each_pair's_order": {"agree": 9, "disagree": 0, "too_close_to_tell": 1}}, "r²SCAN+rVV10 against rev-vdW-DF2": {"on_each_member's_sign": {"agree": 5, "disagree": 0}, "on_each_pair's_order": {"agree": 9, "disagree": 0, "too_close_to_tell": 1}, "mean_difference": -0.144, "mean_absolute_difference_as_percent_of_the_mean_size": 9.7, "mean_absolute_difference_in_changes_between_members_as_percent_of_their_mean_size": 13.6}, "optB88-vdW against rev-vdW-DF2": {"on_each_member's_sign": {"agree": 5, "disagree": 0}, "on_each_pair's_order": {"agree": 9, "disagree": 0, "too_close_to_tell": 1}, "mean_difference": -0.356, "mean_absolute_difference_as_percent_of_the_mean_size": 24.1, "mean_absolute_difference_in_changes_between_members_as_percent_of_their_mean_size": 39.1}, "BEEF-vdW against rev-vdW-DF2": {"on_each_member's_sign": {"agree": 5, "disagree": 0}, "on_each_pair's_order": {"agree": 9, "disagree": 0, "too_close_to_tell": 1}, "mean_difference": 0.53, "mean_absolute_difference_as_percent_of_the_mean_size": 35.9, "mean_absolute_difference_in_changes_between_members_as_percent_of_their_mean_size": 23.3}}}, {"quantity": "the change of work function, in eV", "methods_and_checks": ["Plane-wave PAW DFT in VASP 6.6.1, at 0 K with no vibrations. rev-vdW-DF2 relaxed the structures, and r²SCAN+rVV10, optB88-vdW and BEEF-vdW are single points on those. These calculations missed our marks against measured monolayers, as their changes of work function are off by 69 to 87%, mostly too negative, and their energies are unchecked. A second, harder search of 55 random layers found a packing over 0.1 eV lower for 3 of them, by up to 0.3 eV (16%). It moved their changes of work function, which depend strongly on the packing, by about 0.14 eV (12%) on average, and by up to 1.6 eV."], "members": [{"member": "R = butyl", "rev-vdW-DF2": -2.09, "r²SCAN+rVV10": -2.13, "optB88-vdW": -2.06, "BEEF-vdW": -1.92}, {"member": "R = phenyl", "note": "This layer is overcrowded: in rev-vdW-DF2 that of 3.81 per nm², at -1.34 eV a molecule, is lower even per area.", "rev-vdW-DF2": -1.38, "r²SCAN+rVV10": -1.4, "optB88-vdW": -1.31, "BEEF-vdW": -1.19}, {"member": "R = octyl", "rev-vdW-DF2": -2.07, "r²SCAN+rVV10": -2.12, "optB88-vdW": -2.03, "BEEF-vdW": -1.91}, {"member": "R = dodecyl", "rev-vdW-DF2": -2.12, "r²SCAN+rVV10": -2.11, "optB88-vdW": -2.08, "BEEF-vdW": -1.95}, {"member": "R = octadecyl", "rev-vdW-DF2": -2.1, "r²SCAN+rVV10": -2.11, "optB88-vdW": -2.06, "BEEF-vdW": -1.94}], "agreement": {"margin": 0.3, "all methods": {"on_each_member's_sign": {"agree": 5, "disagree": 0}, "on_each_pair's_order": {"agree": 4, "disagree": 0, "too_close_to_tell": 6}}, "r²SCAN+rVV10 against rev-vdW-DF2": {"on_each_member's_sign": {"agree": 5, "disagree": 0}, "on_each_pair's_order": {"agree": 4, "disagree": 0, "too_close_to_tell": 6}, "mean_difference": -0.022, "mean_absolute_difference_as_percent_of_the_mean_size": 1.3, "mean_absolute_difference_in_changes_between_members_as_percent_of_their_mean_size": 9.9}, "optB88-vdW against rev-vdW-DF2": {"on_each_member's_sign": {"agree": 5, "disagree": 0}, "on_each_pair's_order": {"agree": 4, "disagree": 0, "too_close_to_tell": 6}, "mean_difference": 0.044, "mean_absolute_difference_as_percent_of_the_mean_size": 2.3, "mean_absolute_difference_in_changes_between_members_as_percent_of_their_mean_size": 5.3}, "BEEF-vdW against rev-vdW-DF2": {"on_each_member's_sign": {"agree": 5, "disagree": 0}, "on_each_pair's_order": {"agree": 4, "disagree": 0, "too_close_to_tell": 6}, "mean_difference": 0.17, "mean_absolute_difference_as_percent_of_the_mean_size": 8.7, "mean_absolute_difference_in_changes_between_members_as_percent_of_their_mean_size": 4.6}}}]}